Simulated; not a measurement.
{"material": "amorphous Sb₁₈S₈₂", "family": "chalcogenide glasses", "design": {"Ge": 0, "As": 0, "Sb": 18, "Si": 0, "Ga": 0, "chalcogens": {"S": 100}}, "nominal_atomic_percent": {"Sb": 18, "S": 82.0}, "method": "One small cell of this glass. Two learned potentials were used, both NEPs fitted to r²SCAN-D3. The second is the first, fitted further with 1,739 structures of Sb with S, Se or Te. The second quenched this cell from the melt, at the density of its own larger glasses. The first's quench, which is also among the runs, only gave the glass's own record its density. r²SCAN-D3 in the DFT code relaxed the atoms without spin, with the volume held, and HSE06 was run on the result. A gap lies between a cell's highest filled and lowest empty levels at Γ. The gap without tail states leaves about four orbitals per hundred atoms out of each band. The formation energy is from the elements' crystals, with no correction. The quench is many orders of magnitude faster than any real melt's, and the glass has no hydrogen or pores, so a deposited film may be denser or lighter. This composition may crystallise or unmix when it is really melted. The potentials' structures are approximate, which can leave the gaps a little too narrow, and the second's haven't been compared with measurements. No glass with Sb and without Ge was compared with measurements.", "check_against_measurements": "None of these values has been checked against measurements.", "atoms_in_the_cell": {"S": 65, "Sb": 14}, "shows_crystalline_order": false, "formation_energy_ev_per_atom": -0.033, "r2scan_gap_ev": null, "r2scan_gap_without_tail_states_ev": 2.055, "hse06_gap_ev": null, "hse06_gap_without_tail_states_ev": 2.667, "relaxation": {"converged": true, "largest_force_left_ev_per_angstrom": 0.035}, "structure_from_the_learned_potential": {"cubic_cell_side_angstrom": 13.07, "positions_angstrom": {"S": [[3.589, 3.036, 3.495], [0.749, 11.587, 7.716], [6.134, 11.387, 8.418], [4.966, 1.548, 7.673], [3.973, 6.308, 7.464], [0.63, 4.108, 7.75], [9.088, 3.81, 7.641], [3.485, 10.216, 2.437], [5.575, 2.866, 9.118], [6.789, 3.726, 0.534], [11.48, 4.542, 1.109], [1.993, 4.339, 9.266], [12.256, 0.272, 0.685], [8.187, 7.143, 5.975], [9.125, 3.328, 9.627], [6.252, 12.32, 5.007], [0.508, 0.251, 6.658], [3.218, 9.656, 10.026], [5.304, 10.768, 1.729], [7.954, 6.394, 12.016], [0.237, 8.713, 8.841], [1.177, 10.454, 0.072], [8.733, 9.498, 9.816], [0.879, 0.054, 10.829], [6.756, 9.654, 2.665], [0.585, 7.678, 2.252], [7.12, 2.574, 4.813], [11.905, 8.701, 2.549], [0.732, 3.342, 12.3], [12.092, 7.173, 9.411], [6.757, 7.799, 1.828], [9.144, 12.875, 0.768], [10.756, 10.219, 6.382], [3.68, 9.805, 6.003], [11.392, 8.205, 12.413], [9.122, 12.98, 2.787], [2.091, 8.517, 5.983], [4.708, 6.026, 11.682], [0.666, 10.917, 3.918], [4.849, 9.385, 11.291], [2.785, 6.592, 5.837], [0.417, 2.861, 4.883], [11.049, 4.101, 3.11], [0.196, 1.484, 3.395], [6.571, 1.966, 12.552], [9.687, 13.009, 10.631], [3.915, 1.258, 2.64], [9.049, 10.897, 0.205], [10.563, 7.945, 1.201], [4.607, 12.824, 11.296], [3.68, 4.447, 1.953], [0.458, 4.343, 0.997], [10.59, 6.968, 8.029], [11.015, 3.825, 10.244], [6.476, 6.093, 10.649], [9.657, 7.28, 4.583], [8.452, 4.547, 12.787], [3.992, 6.278, 2.748], [5.982, 6.482, 3.223], [7.355, 9.002, 6.182], [2.696, 6.226, 9.086], [10.633, 2.793, 6.761], [4.311, 7.874, 12.525], [10.054, 12.9, 8.637], [12.648, 4.638, 4.179]], "Sb": [[3.807, 11.94, 9.138], [12.208, 12.658, 4.665], [1.393, 1.034, 13.042], [12.215, 2.32, 8.662], [6.636, 8.963, 8.587], [12.379, 11.589, 12.019], [2.931, 11.653, 4.419], [4.453, 2.2, 11.25], [0.798, 8.069, 12.865], [7.817, 11.382, 11.104], [11.614, 7.947, 5.988], [6.64, 0.826, 3.16], [7.184, 0.883, 6.598], [11.635, 10.701, 8.617]]}}, "structure_relaxed_by_dft": {"cubic_cell_side_angstrom": 13.07, "positions_angstrom": {"S": [[3.69, 3.114, 3.472], [0.155, 11.472, 7.637], [6.195, 11.497, 8.83], [4.685, 1.796, 8.008], [4.028, 5.948, 6.984], [0.058, 4.251, 7.129], [8.779, 4.193, 7.577], [3.74, 10.506, 2.681], [5.776, 2.798, 9.45], [7.419, 3.183, 1.02], [12.344, 4.678, 0.32], [1.956, 3.468, 7.395], [11.729, 0.893, 12.313], [8.187, 7.141, 6.536], [8.847, 3.931, 9.593], [6.081, 12.31, 5.398], [12.873, 13.065, 6.384], [3.101, 9.864, 10.552], [5.722, 10.811, 2.252], [7.851, 6.205, 12.677], [0.097, 9.29, 9.862], [0.342, 10.941, 0.3], [8.509, 9.589, 10.507], [0.959, 12.983, 10.201], [6.897, 9.622, 3.478], [0.457, 7.753, 2.01], [6.904, 2.542, 4.961], [11.728, 8.613, 2.508], [1.297, 3.118, 11.229], [0.008, 7.432, 8.981], [6.928, 7.725, 2.709], [9.808, 0.157, 1.584], [10.771, 10.132, 5.605], [3.852, 10.129, 6.564], [11.174, 8.321, 12.416], [9.138, 12.79, 3.429], [2.363, 8.826, 7.101], [4.646, 6.37, 11.845], [1.024, 10.307, 4.264], [4.891, 9.725, 11.639], [2.653, 7.132, 5.997], [0.758, 2.344, 4.17], [11.754, 3.203, 1.685], [0.788, 0.814, 2.943], [6.95, 1.65, 12.811], [9.382, 0.107, 9.657], [3.938, 1.402, 2.568], [9.532, 11.493, 0.427], [10.456, 7.693, 1.197], [4.289, 13.033, 11.637], [4.013, 4.564, 1.942], [1.211, 4.438, 12.822], [11.218, 7.255, 8.081], [10.822, 4.338, 9.989], [6.551, 6.177, 11.071], [9.485, 6.97, 4.988], [8.717, 4.385, 13.025], [3.894, 6.294, 2.976], [5.737, 6.572, 3.919], [7.879, 9.21, 6.804], [2.981, 4.911, 8.426], [9.95, 2.599, 6.922], [4.598, 8.169, 12.902], [9.494, 12.405, 7.766], [12.252, 3.717, 3.557]], "Sb": [[3.214, 12.193, 9.537], [12.283, 11.921, 4.255], [1.117, 0.883, 12.409], [11.854, 2.623, 8.509], [6.635, 9.092, 8.95], [11.52, 11.546, 11.905], [2.972, 11.686, 4.775], [4.81, 2.347, 11.699], [0.598, 8.56, 12.677], [7.619, 11.848, 10.883], [11.731, 7.786, 5.711], [6.665, 0.632, 3.46], [6.857, 1.038, 6.934], [10.994, 10.447, 8.144]]}}, "notes_on_the_results": {"why_null": "Values of r2scan_gap_ev and hse06_gap_ev that aren't known to be sound are left out."}, "run_times": ["the first learned potential's quench at 0.5 K/ps in LAMMPS, 4 melts to a run, 4 runs (400 atoms): 4,861 to 4,942 s each on 4 vCPUs (AMD EPYC).", "the second learned potential's quench at 0.5 K/ps in LAMMPS, 16 melts to a run: 6,296 s on 16 vCPUs (AMD EPYC).", "the second learned potential's quench of small cells in LAMMPS, 6 cells to a run: 157 s on 8 vCPUs (AMD EPYC).", "r²SCAN-D3 relaxation of the atoms in the DFT code, 6 cells to a run: 279 s on 16 vCPUs (AMD EPYC).", "HSE06 single point, 6 cells to a run: 137 s on 16 vCPUs (Intel Xeon).", "r²SCAN-D3 single point, 6 cells to a run: 57 s on 16 vCPUs (AMD EPYC)."]}